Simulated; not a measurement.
{"formula": "LiCa2ReN4", "space_group": "P2_1/m", "property": "elastic stiffness", "method": {"name": "r²SCAN, from the stresses under strains of about 1% with the atoms relaxed, at 0 K", "program": "dft", "known_error": "In our tests of r²SCAN on semiconductors and insulators without moments, the bulk modulus was typically 6% from the measured one (167 crystals), and the shear modulus 4%, mostly too high (57)."}, "notes": ["The constants are the independent ones, in Voigt's notation, with x along a and y in the plane of a and b.", "The first three moduli are a polycrystal's, as Hill's means of Reuss's and Voigt's bounds, and they give the sound speeds and the Debye temperature. The hydrostatic bulk modulus is a single crystal's, in the limit of zero pressure. The minimum conductivity is Cahill's estimate of what vibrations alone would carry in the same solid fully disordered, at high temperature, and isn't the crystal's.", "An elastically stable crystal can still have unstable vibrations.", "The values leave out spin–orbit coupling.", "The remaining notes are on the crystal's structure and ground state.", "The gap in r²SCAN is typically 20 to 30% too narrow, by our tests."], "caution": "Some of these results are doubtful; see the notes after them.", "structure": {"cell": {"a": 5.861, "b": 5.747, "c": 6.56, "beta": 106.26}, "sites": [["Li", "2e", 0.21, 0.25, 0.3094], ["Ca", "2e", 0.7308, 0.25, 0.4325], ["Ca", "2e", 0.7743, 0.25, 0.9477], ["Re", "2e", 0.2331, 0.25, 0.8039], ["N", "2e", 0.4083, 0.25, 0.0785], ["N", "2e", 0.4267, 0.25, 0.6289], ["N", "4f", 0.0327, 0.0033, 0.7521]], "relaxed_in": "r²SCAN", "starting_structure": "a guess, made by putting other elements into another crystal's structure, and relaxing or resizing it with learned potentials"}, "values": {"bulk_modulus_GPa": 96.1, "shear_modulus_GPa": 34.6, "young_modulus_GPa": 92.7, "poisson_ratio": 0.34, "elastically_stable": true, "elastic_constants_GPa": {"C11": 224, "C12": 42.2, "C13": 61.2, "C22": 171, "C23": 43.5, "C33": 185, "C44": 45.5, "C55": 66.9, "C66": 7.6, "C15": 0.6, "C25": -3.5, "C35": -9.2, "C46": -12.0}, "density_g_per_cm3": 5.16, "hydrostatic_bulk_modulus_GPa": 95.0, "bulk_modulus_bounds_GPa": [95.0, 97.1], "shear_modulus_bounds_GPa": [16.3, 52.9], "universal_anisotropy_index": 11, "bulk_over_shear_modulus": 2.78, "young_moduli_along_x_y_z_GPa": [199, 157, 161], "linear_compressibilities_along_x_y_z_per_TPa": [2.68, 4.31, 3.54], "longitudinal_sound_speed_km_per_s": 5.25, "transverse_sound_speed_km_per_s": 2.59, "mean_sound_speed_km_per_s": 2.91, "debye_temperature_K": 366, "minimum_lattice_thermal_conductivity_W_per_m_K": 1.0}, "ground_state": {"method": "r²SCAN", "program": "dft", "energy_above_hull_meV_per_atom": 0, "magnetic_order": "none"}, "notes_on_the_results": {"notes": ["The crystal is so anisotropic that its polycrystal's shear modulus, and what follows from that, is only a rough guide."]}, "run_times": {"this_property": ["r²SCAN relaxation in a fixed cell for the elastic constants, 9 runs (16 atoms, 90 k-points): from 7 s (1 step) to 39 s (6 steps) on 16 vCPUs, summing to 3.0 min."]}}